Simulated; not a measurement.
{"material": "perovskite KTaO₃ with 6 Nb for Ta in 8 formula units, with its cations in a quasi-random order, stress-free", "wanted": "its energy against competing phases", "series": ["perovskite KTaO₃ with n times 1 Nb for Ta, with its cations in a quasi-random order, stress-free: the share changes"], "method": "Plane-wave PAW DFT in VASP 6.6.1 (a patched build, r10), at 0 K and without spin, in a neutral periodic cell, K₈Ta₂Nb₆O₂₄. It has a cutoff of 600 eV, mostly the GW potentials, a correction for Pulay stress, and 8 k-points, moved a quarter of a step off Γ. Its cations' order is the one in that cell whose pair correlations are nearest to a random alloy's. The learned potential PET-MAD searched for distortions from 34 shaken starts, and PBEsol relaxed its lowest 3 minima and went on from the lowest. As the cell repeats, its remaining Ta atoms form endless rows of sites under 4 Å apart. Each functional relaxed the atoms and the lattice itself, and went on downhill wherever a vibration at Γ was unstable, alone or with a strain, whose stiffness was taken from the learned potential. So only distortions with this cell's period were tried. Each other phase has its own search and relaxations, in a cell and on a k-mesh of its own. HSE06's energies are for the r²SCAN+rVV10 structures, as PBEsol's on a fine k-mesh plus the hybrid's change from it on a coarse one.", "definitions": "A formula unit is that of the undoped host, KTaO₃, with its share of any added or missing atoms. Energies have no zero-point or thermal part, and no surfaces. A cell's framework is the bonds of the cations on Ta's sites, up to 1.3 times each one's mean length. The cell counts as its phase while it keeps most of the ideal framework's bonds, gains few others, and keeps roughly its shape, so it may be tilted, distorted, or rebuilt around a dopant. Coordinations are Hoppe's effective ones. Other compounds of these elements, which weren't tried, may lie lower.", "known_errors": ["These energies have no check against measurements for such oxides.", "In four cases, finer k-meshes moved these energies by up to 1.5 meV per formula unit (6% of that difference), and HSE06's by up to 4 meV (1% of that one).", "A doped cell is one arrangement, and not an average over them. So the arrangement, and the cell's shape, can decide the sign of a change, and of a trend with the share.", "The learned potential slightly favours polar forms. Of the first 135 cells that were searched again from another seed, two ended lower, by 1 and 4 meV per formula unit. "], "a_formula_unit_could_split_into": {"perovskite KTaO₃": 0.25, "perovskite KNbO₃": 0.75}, "its energy over the compounds into which it could split, in meV per formula unit": {"r²SCAN+rVV10": 6.0, "PBEsol": 4.6, "LDA": 2.7, "HSE06": 8.6, "methods_agree_on_the_sign": "yes"}, "each_phase_in_r²SCAN+rVV10": {"perovskite": {"space_group": "Cm", "a_b_c_A": [3.996, 3.996, 4.004], "volume_per_formula_unit_A3": 63.96, "mean_bond_A_and_coordination": {"K": [2.824, 11.9], "Nb": [1.972, 5.5], "Ta": [1.99, 5.8]}, "framework's_bonds": {"ideal": 48, "lost": 0, "new": 0}, "largest_shift_from_an_ideal_site_A": 0.17, "HSE06_gap_eV": 3.47}, "perovskite KTaO₃": {"space_group": "Pm-3m", "a_b_c_A": [3.982, 3.982, 3.982], "volume_per_formula_unit_A3": 63.14, "mean_bond_A_and_coordination": {"K": [2.816, 12.0], "Ta": [1.991, 6.0]}, "framework's_bonds": {"ideal": 24, "lost": 0, "new": 0}, "largest_shift_from_an_ideal_site_A": 0.0, "HSE06_gap_eV": 3.58}, "perovskite KNbO₃": {"space_group": "R3m", "a_b_c_A": [4.007, 4.007, 4.006], "volume_per_formula_unit_A3": 64.34, "mean_bond_A_and_coordination": {"K": [2.828, 11.8], "Nb": [1.969, 5.4]}, "framework's_bonds": {"ideal": 24, "lost": 0, "new": 0}, "largest_shift_from_an_ideal_site_A": 0.18, "HSE06_gap_eV": 3.57}}, "run_times": ["a search with the learned potential PET-MAD, 3 runs (20 to 40 atoms): 94 to 347 s each on 16 vCPUs (AMD EPYC).", "PBEsol relaxation in VASP, 5 runs (40 atoms): 211 to 1,055 s each on 32 vCPUs (AMD EPYC, Intel Xeon).", "PBEsol forces on displaced atoms in VASP, 4 runs (40 atoms): 1,719 to 2,259 s each on 32 vCPUs (AMD EPYC, Intel Xeon).", "r²SCAN+rVV10 relaxation in VASP, 4 runs (40 atoms): 1,123 to 2,808 s each on 32 vCPUs (AMD EPYC, Intel Xeon).", "PBEsol permittivity and Born charges by perturbation theory in VASP, 2 runs (40 atoms): 1,457 to 3,027 s each on 32 vCPUs (AMD EPYC, Intel Xeon).", "r²SCAN+rVV10 forces on displaced atoms in VASP, 6 runs (40 atoms): 610 to 1,135 s each on 32 vCPUs (AMD EPYC).", "r²SCAN+rVV10 relaxation under constant forces in VASP, 7 runs (40 atoms): 724 to 1,597 s each on 32 vCPUs (AMD EPYC, Intel Xeon).", "r²SCAN+rVV10 levels on a fine mesh in VASP (40 atoms): 953 s on 32 vCPUs (AMD EPYC).", "PBEsol relaxation under constant forces in VASP, 3 runs (40 atoms): 352 to 1,258 s each on 32 vCPUs (AMD EPYC, Intel Xeon).", "PBEsol levels on a fine mesh in VASP, 2 runs (40 atoms): 356 to 733 s each on 32 vCPUs (AMD EPYC, Intel Xeon).", "LDA relaxation in VASP, 3 runs (40 atoms): 276 to 1,212 s each on 32 vCPUs (AMD EPYC).", "LDA forces on displaced atoms in VASP, 2 runs (40 atoms): 477 to 1,093 s each on 32 vCPUs (AMD EPYC).", "LDA permittivity and Born charges by perturbation theory in VASP (40 atoms): 1,791 s on 32 vCPUs (AMD EPYC).", "LDA relaxation under constant forces in VASP, 2 runs (40 atoms): 416 to 776 s each on 32 vCPUs (Intel Xeon).", "LDA levels on a fine mesh in VASP (40 atoms): 594 s on 32 vCPUs (AMD EPYC).", "HSE06 single point in VASP, 3 runs (20 to 40 atoms): 338 to 2,930 s each on 32 vCPUs (AMD EPYC).", "dielectric-dependent hybrid single point in VASP (40 atoms): 1,564 s on 32 vCPUs (AMD EPYC).", "PBEsol relaxation in VASP, 8 runs (20 atoms): 113 to 534 s each on 16 vCPUs (AMD EPYC, Intel Xeon).", "PBEsol forces on displaced atoms in VASP, 3 runs (20 atoms): 520 to 854 s each on 16 vCPUs (AMD EPYC).", "r²SCAN+rVV10 relaxation in VASP, 3 runs (20 atoms): 527 to 1,376 s each on 16 vCPUs (AMD EPYC, Intel Xeon).", "PBEsol permittivity and Born charges by perturbation theory in VASP, 3 runs (20 atoms): 509 to 769 s each on 16 vCPUs (AMD EPYC).", "r²SCAN+rVV10 forces on displaced atoms in VASP, 4 runs (20 atoms): 503 to 906 s each on 16 vCPUs (AMD EPYC, Intel Xeon).", "LDA relaxation in VASP, 4 runs (20 atoms): 279 to 500 s each on 16 vCPUs (AMD EPYC, Intel Xeon).", "LDA forces on displaced atoms in VASP, 3 runs (20 atoms): 144 to 559 s each on 16 vCPUs (AMD EPYC).", "PBEsol levels on a fine mesh in VASP, 2 runs (20 atoms): 189 to 246 s each on 16 vCPUs (AMD EPYC).", "r²SCAN+rVV10 relaxation under constant forces in VASP, 2 runs (20 atoms): 735 to 1,046 s each on 16 vCPUs (AMD EPYC).", "PBEsol relaxation under constant forces in VASP, 2 runs (20 atoms): 197 to 232 s each on 16 vCPUs (AMD EPYC).", "LDA permittivity and Born charges by perturbation theory in VASP (20 atoms): 540 s on 16 vCPUs (AMD EPYC).", "LDA relaxation under constant forces in VASP, 2 runs (20 atoms): 206 to 483 s each on 16 vCPUs (AMD EPYC)."]}